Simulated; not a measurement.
{"series": "Adsorption of MeOH on hydroxylated HfO₂", "what_changes": "its form and face", "about": "These values are gathered from the members' own records, and the series may have further members that aren't given here. A pair of members is compared in the methods that have both. The methods disagree on it if two put it in opposite orders, each by more than any stated margin, and it's otherwise too close to tell if one is within that margin. Signs are counted likewise. A percentage is null where the mean size is within the margin. Agreement between methods doesn't show that they're right.", "quantities": [{"quantity": "adsorption energy, in eV", "methods_and_checks": ["Plane-wave PAW DFT, with one adsorbate in a periodic slab's cell. A learned potential proposed the poses, r²SCAN+rVV10 relaxed the best, and the other functionals took its lowest structure, which they relaxed again on metals and left as it was elsewhere, so another form may be lower in them. Each value is for the lowest structure found in which the adsorbate stays whole, counted from the clean slab and the free adsorbate, and is negative for binding. A member that reacted in every start, or in effect in its lowest structure, is missing. Reactions weren't searched for and no barrier was calculated, so a member with no remark on a lower product may be only metastable too. Members can also differ in their cell, as each one's coverage shows, and unlike surfaces in their slab's thickness and in how fully they're ended."], "members": [{"member": "hydroxylated monoclinic HfO₂(-111), with 2.3 terminal OH and 2.3 bridging OH per nm²", "note": "0.8 per nm²; O bonded to the surface's Hf at 2.28 Å, hydrogen-bonded; its class is unchecked against measurements", "r²SCAN+rVV10": -1.45, "rev-vdW-DF2": -1.28, "RPBE-D3": -1.15, "HSE06-D3": -1.39, "ωB97M-V": -1.46}, {"member": "hydroxylated monoclinic HfO₂(001), with 7.6 bridging OH per nm²", "note": "0.9 per nm²; O bonded to the surface's Hf at 2.36 Å, hydrogen-bonded; its class is unchecked against measurements", "r²SCAN+rVV10": -1.15, "rev-vdW-DF2": -0.99, "RPBE-D3": -0.86, "HSE06-D3": -1.04, "ωB97M-V": -1.14}, {"member": "amorphous HfO₂ with 6.7 OH per nm²", "note": "0.8 per nm²; O bonded to the surface's Hf at 2.29 Å, hydrogen-bonded, reaching below the outermost atoms; its class is unchecked against measurements", "r²SCAN+rVV10": -1.14, "rev-vdW-DF2": -0.99, "RPBE-D3": -0.86, "HSE06-D3": -1.05, "ωB97M-V": -1.11}], "agreement": {"margin": 0.05, "all methods": {"on_each_member's_sign": {"agree": 3, "disagree": 0}, "on_each_pair's_order": {"agree": 2, "disagree": 0, "too_close_to_tell": 1}}, "rev-vdW-DF2 against r²SCAN+rVV10": {"on_each_member's_sign": {"agree": 3, "disagree": 0}, "on_each_pair's_order": {"agree": 2, "disagree": 0, "too_close_to_tell": 1}, "mean_difference": 0.16, "mean_absolute_difference_as_percent_of_the_mean_size": 12.8, "mean_absolute_difference_in_changes_between_members_as_percent_of_their_mean_size": 6.5}, "RPBE-D3 against r²SCAN+rVV10": {"on_each_member's_sign": {"agree": 3, "disagree": 0}, "on_each_pair's_order": {"agree": 2, "disagree": 0, "too_close_to_tell": 1}, "mean_difference": 0.29, "mean_absolute_difference_as_percent_of_the_mean_size": 23.3, "mean_absolute_difference_in_changes_between_members_as_percent_of_their_mean_size": 6.5}, "HSE06-D3 against r²SCAN+rVV10": {"on_each_member's_sign": {"agree": 3, "disagree": 0}, "on_each_pair's_order": {"agree": 2, "disagree": 0, "too_close_to_tell": 1}, "mean_difference": 0.0867, "mean_absolute_difference_as_percent_of_the_mean_size": 7.0, "mean_absolute_difference_in_changes_between_members_as_percent_of_their_mean_size": 16.1}, "ωB97M-V against r²SCAN+rVV10": {"on_each_member's_sign": {"agree": 3, "disagree": 0}, "on_each_pair's_order": {"agree": 2, "disagree": 0, "too_close_to_tell": 1}, "mean_difference": 0.01, "mean_absolute_difference_as_percent_of_the_mean_size": 1.3, "mean_absolute_difference_in_changes_between_members_as_percent_of_their_mean_size": 12.9}}}]}